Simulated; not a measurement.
{"formula": "Sc3Au2Ga3", "space_group": "Cmcm", "property": "plasma frequency and Fermi velocity", "method": {"name": "r²SCAN", "program": "The DFT code and BoltzTraP2 26.3.1", "known_error": "In our tests on 28 metals, its plasma frequencies missed the measured ones by 13% in the median and were mostly too high, most of all in the magnets Fe and FeSn, at 1.7 and 2.6 times the measured."}, "notes": ["BoltzTraP2 interpolated the bands from 949 irreducible k-points. The sums over the Fermi surface are at 300 K, without spin–orbit coupling. The plasma frequency is Drude's, unscreened. All electrons are taken to have one mean free path λ, which isn't calculated. Correlations that make electrons heavier are left out."], "values": {"plasma_frequency_eV": 3.17, "rms_fermi_velocity_1e5_m_per_s": 3.96, "resistivity_times_mean_free_path_1e-16_ohm_m2": 20.7, "lowest_plasma_frequency_eV": 2.54, "highest_plasma_frequency_eV": 4.0, "resistivity_times_mean_free_path_along_best_axis_1e-16_ohm_m2": 13.1, "resistivity_times_mean_free_path_along_worst_axis_1e-16_ohm_m2": 31.4}, "structure": {"cell": {"a": 4.249, "b": 10.166, "c": 13.924}, "sites": [["Sc", "4c", 0, 0.1529, 0.25], ["Sc", "8f", 0, 0.4171, 0.1116], ["Au", "8f", 0, 0.2939, 0.6071], ["Ga", "4c", 0, 0.8702, 0.25], ["Ga", "8f", 0, 0.1119, 0.0368]], "relaxed_in": "r²SCAN", "starting_structure": "a guess, made by putting other elements into a known structure and scaling its cell"}, "ground_state": {"method": "r²SCAN", "program": "dft", "energy_above_hull_meV_per_atom": 15, "magnetic_order": "none"}, "notes_on_the_results": {"notes": ["The plasma frequency is 4.00 eV along a, 2.77 along b and 2.54 along c, with a root mean square of 3.17. On their own k-mesh, these sums have 0.46 states per eV and atom at the Fermi level.", "The resistivity times λ is 13.1 × 10⁻¹⁶ Ω m² along a, 27.2 along b and 31.4 along c, with a harmonic mean of 20.7."]}, "run_times": {"this_property": ["r²SCAN single point with band energies, 7 runs (16 atoms, 160 k-points): from 24 s (bands at 60 k-points) to 79 s (bands at 320 k-points) on 16 vCPUs (Intel Xeon), summing to 5.8 min.", "BoltzTraP2, band interpolation and Boltzmann transport, 4 runs (16 atoms, 10 bands): from 2 s (60 irreducible k-points) to 5 s (949 irreducible k-points) on 4 vCPUs (AMD EPYC), summing to 12 s.", "Together these used 94 vCPU-minutes."]}}